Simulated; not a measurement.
{"material": "R-3 ZnGeO₃(0001) on R-3c CaCO₃(0001)", "family": "junctions of semiconductors and insulators", "design": {"substrate": "CaCO3", "film": "ZnGeO3", "fit": 1}, "method": "One abrupt interface between two stoichiometric slabs in vacuum, at 0 K, with the film strained to the substrate. Each crystal was relaxed beforehand in r²SCAN+rVV10 in VASP. The learned potential PET-MAD ranked its faces and endings, and with D3 chose the arrangement, and but for a ferromagnet set the film's thinning and inner displacements and each slab's far face, which DFT holds as they are. r²SCAN+rVV10 in our DFT code (PAW, 480 eV, dipole correction) relaxed up to 6 Å on each side of the interface, and the same atoms of each slab alone, for up to three pairs of endings. The values are those of the pair with the highest work of separation less what its two cuts cost in the potential. Band edges are those of the unstrained bulk crystals in HSE06, plus any spin–orbit shift from r²SCAN in VASP, lined up by the atoms' potentials in each slab's middle, and followed to the interface along any field there.", "check_against_measurements": {"summary": "The valence offsets were compared with published measurements on 103 pairs, whatever face was measured, and the conduction offsets on 40, many of them derived from measured gaps. They were 0.91 and 0.93 eV off (root mean square). Half of the valence offsets were within 0.38 eV, but 19 missed by over 1 eV, and the worst by 3.9 eV. Sorted afterwards, those with a face that is said to be made neutral by a partly filled plane, or with a warning of a field, did no better than predicting no change, and those with a gap of over 6 eV were about 1.2 eV off. The work and the dipole are unchecked. About a fifth of the library was added after this comparison: most of its magnets, ordered alloys and semimetals, every crystal of over 24 atoms, and those with Pr, Nd or a noble gas.", "properties": {"valence offset": {"bar": "missed, with a mean error in a change of 0.92 eV, against a bar of 0.35 and 1.76 for predicting no change", "least_change_taken_as_resolved": "0.95 eV"}, "conduction offset": {"bar": "missed, with a mean error in a change of 0.70 eV, against a bar of 0.35 and 1.42 for predicting no change", "least_change_taken_as_resolved": "0.95 eV"}}}, "known_limit": "Where a line on other endings gives only their values, their warnings weren't printed. Such an ending may have a field, charge in its bands, next to no gap or rearranged atoms, as about half of those in a test of junctions did. Our DFT code often warns that a k-mesh, which is shifted off Γ, lacks the crystal's symmetry. For 107 bulk crystals with that warning, the HSE06 gaps were within 0.1 eV of VASP's. Its effect on the slabs is untested.", "warnings": ["CaCO₃'s bare levels, and so the dipole, are those of its partly filled plane, and may be far from a real surface's.", "Nothing tests whether the two crystals would react, or whether this interface could be grown. Other faces, endings or oxygen contents can give very different values."], "substrate": {"formula": "CaCO3", "space_group": "R-3c", "lattice_lengths_A": [5.006, 5.006, 16.782], "face": "(0001)", "cells_in_the_ending": 2, "outer_planes_before_relaxing": "Ca, C₂O₆ at 1.4 Å, Ca₂ at 2.8 Å", "hse06_gap_eV": 7.13, "spin_orbit_coupling_included": false, "bare_ionisation_energy_eV": 6.76, "bare_electron_affinity_eV": -0.37}, "film": {"formula": "ZnGeO3", "space_group": "R-3", "lattice_lengths_A": [4.965, 4.965, 13.788], "face": "(0001)", "cells_in_the_ending": 1, "outer_planes_before_relaxing": "Zn, O₃ at 0.8 Å, Ge₂ at 1.8 Å, O₃ at 2.9 Å", "hse06_gap_eV": 4.46, "spin_orbit_coupling_included": true, "bare_ionisation_energy_eV": 7.79, "bare_electron_affinity_eV": 3.33}, "fit": "2 cells of ZnGeO₃(0001) on 2 of CaCO₃(0001), with [1-210] along [11-20], in 43.4 Å² and 150 atoms; the film is strained by +0.8% and +0.8% in the plane and −0.5% along its normal", "values": {"valence_offset_eV": 0.12, "conduction_offset_eV": -2.55, "work_of_separation_J_per_m2": 1.1, "shortest_distance_across_A": 2.0, "interface_dipole_eV": 1.15, "alignment": "between types I and II, as the two valence edges are nearly level"}, "standard_errors": {}, "definitions": {"valence_offset_eV": "The film's valence edge less the substrate's.", "conduction_offset_eV": "The film's conduction edge less the substrate's.", "work_of_separation_J_per_m2": "The energy to part the interface into two relaxed slabs, with the film still strained.", "shortest_distance_across_A": "The shortest distance between an atom of the substrate and one of the film.", "interface_dipole_eV": "How far joining raises the film's levels against the substrate's, from where a common vacuum level puts them."}, "search": ["the learned potential PET-MAD, with D3's dispersion, relaxed 64 placings of 2 pairs of endings, and has a work of separation of 1.09 J/m² for this one", "CaCO₃(0001) is made neutral by a partly filled outer plane, and ends, before relaxing and in 2 cells of its face, in Ca, C₂O₆ at 1.4 Å, Ca₂ at 2.8 Å", "ZnGeO₃ ends, before relaxing and in one cell of its face, in Zn, O₃ at 0.8 Å, Ge₂ at 1.8 Å, O₃ at 2.9 Å"], "other_endings": ["in the same DFT with CaCO₃ ending in CO₃, Ca₂ at 1.4 Å, C₂O₆ at 2.8 Å, which ranks 0.35 J/m² behind: valence offset −0.44 eV, conduction offset −3.11 eV, dipole −0.12 eV and work of separation 0.64 J/m²"], "bonding": "shortest distance across 2.00 Å (Zn–O, the film's atom first); contacts within 1.17 times their covalent radii and 0.7 Å of both atoms' shortest: Zn–O 4.6 per nm² at 2.00–2.18 Å, O–Ca 4.6 per nm² at 2.29–2.47 Å", "structure": {"cell_A": [[-2.503, 4.336, 0.0], [-7.51, -4.336, 0.0], [0.0, 0.0, 50.4]], "symbols": "Ca C O O O C O O O Ca Ca C O O O C O O O Ca Ca C O O O C O O O Ca Ca C O O O C O O O Ca Ca C O O O C O O O Ca Ca C O O O C O O O Ca Ca C O O O C O O O Ca Zn O O O Ge Ge O O O Zn Zn O O O Ge Ge O O O Zn Zn O O O Ge Ge O O O Zn Zn O O O Ge Ge O O O Zn Zn O O O Ge Ge O O O Zn Zn O O O Ge Ge O O O Zn Zn O O O Ge Ge O O O Zn Zn O O O Ge Ge O O O Zn", "substrate_atoms": 70, "positions_from_the_learned_potential_A": [[-2.51, -1.34, 6.99], [-7.14, 1.37, 7.47], [-3.46, 0.59, 7.62], [-5.98, 0.97, 7.03], [-2.8, 2.7, 7.56], [-2.48, 1.45, 7.58], [-7.89, 0.55, 8.09], [-1.29, 1.03, 7.5], [-4.88, -1.71, 7.35], [-5.26, -0.14, 8.95], [-9.86, 0.07, 9.02], [-7.52, -1.47, 10.54], [-1.87, -0.38, 10.35], [-8.8, -1.45, 10.45], [-4.36, 1.72, 10.3], [-5.0, 2.84, 10.3], [-6.85, -0.39, 10.62], [-3.79, -1.52, 10.23], [-6.9, -2.6, 10.53], [-2.5, 1.45, 11.81], [-7.51, 1.45, 11.81], [-5.01, -0.0, 13.21], [-3.15, 3.22, 13.21], [-3.72, -0.0, 13.21], [-8.16, -3.22, 13.21], [-10.01, -0.0, 13.21], [-5.65, -1.12, 13.21], [-8.72, -0.0, 13.21], [-5.65, 1.12, 13.21], [-5.01, 2.89, 14.61], [-7.51, -1.45, 14.61], [-7.51, 1.45, 16.01], [-1.86, 2.56, 16.01], [-6.3, -2.89, 16.01], [-1.86, 0.33, 16.01], [-2.5, 1.45, 16.01], [-4.36, -1.77, 16.01], [-3.79, 1.45, 16.01], [-6.86, 0.33, 16.01], [-10.01, -0.0, 17.41], [-5.01, -0.0, 17.41], [-5.01, 2.89, 18.8], [-8.16, -2.56, 18.8], [-3.72, 2.89, 18.8], [-8.16, -0.33, 18.8], [-7.51, -1.45, 18.8], [-5.65, 1.77, 18.8], [-6.22, -1.45, 18.8], [-3.15, -0.33, 18.8], [-2.56, 1.42, 20.19], [-7.46, 1.46, 20.25], [-5.03, 0.01, 21.65], [-6.79, -3.22, 21.59], [-6.31, -0.07, 21.68], [-1.94, 3.24, 21.47], [-7.5, -4.28, 21.57], [-4.47, 1.17, 21.62], [-1.27, 0.16, 21.68], [-4.3, -1.05, 21.65], [-7.72, -1.61, 22.98], [-2.4, -1.31, 23.07], [-2.46, 1.54, 24.46], [-7.33, 0.07, 24.46], [-1.18, 1.49, 24.74], [-5.73, -2.24, 24.15], [-7.29, 1.33, 24.48], [-3.15, 0.44, 24.46], [-6.14, 1.9, 24.85], [-2.96, 2.64, 24.13], [-5.17, -0.36, 25.35], [-8.11, -2.34, 43.41], [-2.47, 1.96, 43.15], [-2.19, -0.71, 43.15], [-4.65, 0.39, 43.15], [-3.1, 3.44, 42.2], [-3.1, 0.54, 42.04], [-3.77, 2.04, 41.06], [-1.47, 0.38, 41.05], [-9.07, -0.78, 41.05], [-8.11, -2.35, 40.25], [-3.1, 3.44, 39.33], [-2.45, -0.96, 38.57], [-4.74, 0.73, 38.56], [-2.12, 1.87, 38.57], [-3.1, 0.55, 37.66], [-8.11, -2.34, 37.36], [-3.76, -0.83, 36.46], [-3.97, 1.8, 36.46], [-1.58, 0.67, 36.46], [-3.1, 3.44, 35.7], [-3.1, 0.55, 34.75], [-7.45, -3.85, 33.99], [-2.24, 2.18, 33.99], [-2.12, -1.02, 33.99], [-5.61, 1.99, 33.09], [-3.1, 3.44, 32.79], [-1.25, 0.61, 31.89], [-8.97, -1.09, 31.89], [-4.09, 2.12, 31.88], [-3.1, 0.55, 31.16], [-8.1, -2.33, 30.16], [-2.44, 1.99, 29.43], [-2.22, -0.72, 29.41], [-4.62, 0.44, 29.43], [-3.06, 3.47, 28.4], [-3.05, 0.59, 28.31], [-3.71, 2.02, 27.31], [-1.48, 0.39, 27.37], [-9.01, -0.75, 27.3], [-5.55, 2.1, 26.95], [-5.61, 1.99, 43.41], [-4.97, -2.37, 43.15], [-7.2, -0.71, 43.15], [-7.15, -3.95, 43.15], [-5.61, -0.9, 42.2], [-8.11, 0.54, 42.04], [-6.28, -2.3, 41.06], [-6.48, 0.38, 41.05], [-4.06, -0.78, 41.05], [-5.61, 1.99, 40.25], [-5.61, -0.9, 39.33], [-7.45, -0.96, 38.57], [-7.24, -3.6, 38.56], [-4.62, -2.47, 38.57], [-8.11, 0.55, 37.66], [-5.61, 1.99, 37.36], [-8.76, -0.83, 36.46], [-6.47, -2.53, 36.46], [-6.59, 0.67, 36.46], [-5.61, -0.9, 35.7], [-8.11, 0.55, 34.75], [-4.95, 0.48, 33.99], [-4.74, -2.16, 33.99], [-7.13, -1.02, 33.99], [-8.11, -2.34, 33.09], [-5.61, -0.9, 32.79], [-6.26, 0.61, 31.89], [-3.97, -1.09, 31.89], [-6.59, -2.22, 31.88], [-8.11, 0.54, 31.12], [-5.59, 2.01, 30.21], [-4.92, -2.37, 29.37], [-7.22, -0.68, 29.41], [-7.11, -3.88, 29.4], [-5.61, -0.88, 28.5], [-8.11, 0.58, 28.21], [-6.24, -2.26, 27.25], [-6.44, 0.41, 27.31], [-4.06, -0.68, 27.32], [-8.13, -2.37, 26.61]], "relaxed_positions_A": [[-2.51, -1.34, 6.99], [-7.14, 1.37, 7.47], [-3.46, 0.59, 7.62], [-5.98, 0.97, 7.03], [-2.8, 2.7, 7.56], [-2.48, 1.45, 7.58], [-7.89, 0.55, 8.09], [-1.29, 1.03, 7.5], [-4.88, -1.71, 7.35], [-5.26, -0.14, 8.95], [-9.86, 0.07, 9.02], [-7.52, -1.47, 10.54], [-1.87, -0.38, 10.35], [-8.8, -1.45, 10.45], [-4.36, 1.72, 10.3], [-5.0, 2.84, 10.3], [-6.85, -0.39, 10.62], [-3.79, -1.52, 10.23], [-6.9, -2.6, 10.53], [-2.5, 1.45, 11.81], [-7.51, 1.45, 11.81], [-5.01, 0.0, 13.21], [-3.15, 3.22, 13.21], [-3.72, 0.0, 13.21], [-8.16, -3.22, 13.21], [-10.01, 0.0, 13.21], [-5.65, -1.12, 13.21], [-8.72, 0.0, 13.21], [-5.65, 1.12, 13.21], [-5.01, 2.89, 14.61], [-7.51, -1.45, 14.61], [-7.51, 1.45, 16.01], [-1.86, 2.56, 16.01], [-6.3, -2.89, 16.01], [-1.86, 0.33, 16.01], [-2.5, 1.45, 16.01], [-4.36, -1.77, 16.01], [-3.79, 1.45, 16.01], [-6.86, 0.33, 16.01], [-10.01, 0.0, 17.41], [-5.01, 0.0, 17.41], [-5.01, 2.89, 18.8], [-8.16, -2.56, 18.8], [-3.72, 2.89, 18.8], [-8.16, -0.33, 18.8], [-7.51, -1.45, 18.8], [-5.65, 1.77, 18.8], [-6.22, -1.45, 18.8], [-3.15, -0.33, 18.8], [-2.56, 1.43, 20.18], [-7.45, 1.46, 20.24], [-5.03, 0.01, 21.65], [-6.78, -3.22, 21.58], [-6.32, -0.08, 21.68], [-1.95, 3.25, 21.45], [-7.5, -4.27, 21.56], [-4.47, 1.18, 21.62], [-1.27, 0.18, 21.69], [-4.3, -1.05, 21.65], [-7.74, -1.62, 22.97], [-2.4, -1.31, 23.06], [-2.45, 1.54, 24.45], [-7.33, 0.07, 24.46], [-1.17, 1.46, 24.74], [-5.75, -2.25, 24.15], [-7.3, 1.33, 24.47], [-3.16, 0.45, 24.45], [-6.15, 1.91, 24.85], [-2.93, 2.65, 24.1], [-5.17, -0.36, 25.33], [-8.11, -2.34, 43.4], [-2.47, 1.96, 43.14], [-2.19, -0.71, 43.14], [-4.65, 0.39, 43.14], [-3.1, 3.44, 42.2], [-3.1, 0.54, 42.04], [-3.77, 2.04, 41.05], [-1.47, 0.38, 41.05], [-9.07, -0.78, 41.05], [-8.11, -2.35, 40.24], [-3.1, 3.44, 39.33], [-2.45, -0.96, 38.56], [-4.74, 0.73, 38.56], [-2.12, 1.87, 38.56], [-3.1, 0.55, 37.65], [-8.11, -2.34, 37.36], [-3.76, -0.83, 36.45], [-3.97, 1.8, 36.45], [-1.58, 0.67, 36.45], [-3.1, 3.44, 35.69], [-3.1, 0.55, 34.74], [-7.45, -3.85, 33.98], [-2.24, 2.18, 33.98], [-2.12, -1.02, 33.98], [-5.61, 1.99, 33.08], [-3.1, 3.44, 32.78], [-1.25, 0.61, 31.88], [-8.97, -1.09, 31.88], [-4.09, 2.12, 31.88], [-3.1, 0.55, 31.15], [-8.1, -2.33, 30.14], [-2.44, 1.99, 29.43], [-2.22, -0.72, 29.41], [-4.62, 0.44, 29.43], [-3.06, 3.47, 28.39], [-3.06, 0.59, 28.3], [-3.71, 2.03, 27.3], [-1.48, 0.39, 27.36], [-9.01, -0.75, 27.3], [-5.55, 2.1, 26.94], [-5.61, 1.99, 43.4], [-4.97, -2.37, 43.14], [-7.2, -0.71, 43.14], [-7.16, -3.95, 43.14], [-5.61, -0.9, 42.2], [-8.11, 0.54, 42.04], [-6.28, -2.3, 41.05], [-6.48, 0.38, 41.05], [-4.06, -0.78, 41.05], [-5.61, 1.99, 40.24], [-5.61, -0.9, 39.33], [-7.45, -0.96, 38.56], [-7.24, -3.6, 38.56], [-4.62, -2.47, 38.56], [-8.11, 0.55, 37.65], [-5.61, 1.99, 37.36], [-8.76, -0.83, 36.45], [-6.47, -2.53, 36.45], [-6.59, 0.67, 36.45], [-5.61, -0.9, 35.69], [-8.11, 0.55, 34.74], [-4.95, 0.48, 33.98], [-4.74, -2.16, 33.98], [-7.13, -1.02, 33.98], [-8.11, -2.34, 33.08], [-5.61, -0.9, 32.78], [-6.26, 0.61, 31.88], [-3.97, -1.09, 31.88], [-6.59, -2.22, 31.88], [-8.12, 0.54, 31.11], [-5.59, 2.01, 30.19], [-4.92, -2.37, 29.36], [-7.22, -0.68, 29.4], [-7.11, -3.88, 29.39], [-5.61, -0.88, 28.49], [-8.11, 0.57, 28.2], [-6.24, -2.26, 27.25], [-6.44, 0.41, 27.3], [-4.06, -0.68, 27.32], [-8.13, -2.37, 26.59]], "largest_force_eV_per_A": 0.077}, "run_times": ["structure search with the learned potential PET-MAD and D3 (150 atoms): 636 s on 16 vCPUs (AMD EPYC).", "r²SCAN+rVV10 potentials and edges of a bulk crystal in our DFT code, 2 runs (10 atoms): 5 to 12 s each on 16 vCPUs (AMD EPYC, Intel Xeon).", "HSE06 band edges of a bulk crystal in our DFT code, 2 runs (10 atoms): 6 to 26 s each on 16 vCPUs (AMD EPYC, Intel Xeon).", "r²SCAN+rVV10 relaxation of a slab in our DFT code, 5 runs (70 to 150 atoms): 42 to 512 s each on 16 vCPUs (AMD EPYC, Intel Xeon).", "r²SCAN+rVV10 single point of a slab in our DFT code, 5 runs (70 to 150 atoms): 25 to 152 s each on 16 vCPUs (AMD EPYC, Intel Xeon)."]}